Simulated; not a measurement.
{"reaction": "WO2Cl2 + H2O2 → WO2(OOH)Cl + HCl", "what": "Protolysis in the gas: the OOH of H2O2 takes the place of Cl on W, and that leaves with its H.", "about": "One reaction of two uncharged molecules in the gas. The first is a precursor for atomic layer or chemical vapour deposition, a fragment of one or the product of its earlier exchanges, and the other a co-reactant, etchant, by-product or radical that it may meet. Such reactions run where doses overlap, and are only analogues of those on a surface. The reaction was listed by rule, so the same pair may react faster in another way, and its molecules may never have been made. Each is taken as a monomer, though some, such as BH3 and many of Al's, dimerise. Formulas show which atoms are joined, and no multiple bonds.", "method": {"program": "PySCF 2.15.1, in Gaussian basis sets with density fitting. Elements beyond Kr have scalar-relativistic core potentials, and lighter ones no relativity.", "search": "The learned potential OrbMol-v2 searched each molecule's shapes, conformers and spins. It sought the path from random guesses with the bonds half made, and by drawing the free molecules together, and followed each saddle down on both sides. Isomers of one complex are taken to interconvert freely.", "structures": "The lowest few forms of each molecule and the lowest path's saddles were relaxed in ωB97X-D3(BJ), in def2-TZVP with def2-SVP on C and H. So were that path's intermediates, and the reactants' complex and the deepest one where the potential binds them by over 34 kJ/mol, in one whole spin. That functional also gave the harmonic vibrations (by finite differences), the dipoles, the Mayer bond orders and the Hirshfeld charges, whose free atoms are spherical, spin-restricted Hartree–Fock ones.", "energies": "Single points on those structures in def2-TZVPD, with no counterpoise correction. ωB97M-V is the main method, and each molecule has the spin that is lowest in it. Open shells are unrestricted, and so is a singlet saddle, pair's complex or molecule with a partly filled d shell, where ωB97X-D3(BJ) finds that lower. Those states were tested for stability only in that functional, from which the others start. The d⁰ molecules of Cr, Ru and Os were tested too, unless a doubt says otherwise, but are taken as open shells only where all four functionals prefer that by 8 kJ/mol or more, since exact exchange favours it. Other singlet molecules are restricted and untested. r²SCAN has no exact exchange, and usually puts barriers too low. Spin–orbit coupling is left out, but for the levels of free O, OH and halogen atoms, which are from separate first-order PBE0 runs in our DFT code.", "CCSD(T)": "On restricted Hartree–Fock orbitals with a frozen core, in def2-TZVPP, plus MP2's change on going to def2-QZVPP. It isn't extrapolated to a complete basis. Transition metals' outer s and p shells, and the d shells of Ga to Br and In to I, are correlated in these valence bases with no counterpoise correction, which overbinds their saddles and complexes (by up to 26 kJ/mol, or 39%, in a few tests in MP2).", "thermal_terms": "Ideal gases at 1 bar, of rigid rotors with unscaled harmonic vibrations, each in one conformer. The entropy of modes under about 100 cm⁻¹ is damped by Grimme's formula. All the methods share these terms.", "rates": "Transition-state theory from the free reactants over each saddle, with Eckart's tunnelling. That is in series with their meeting, as hard spheres 5 Å across, and with the products' parting, by detailed balance with such a meeting (or for a single product, with its falling apart at kT/h). They're forward rates, in the limit of high pressure, with any complex in a steady state. An error of 10 kJ/mol changes one eightfold at 300 °C. The shared entropies' error can be tenfold too, and isn't in the spread."}, "known_errors": ["Against measurements on small molecules, ωB97M-V missed three of our five marks. Its reaction enthalpies are off by 7 kJ/mol on average (8%) in 27 cases with no transition metal, which passed, and by 20 (24%) in 14 with one, which missed. Its 16 rates of abstraction are off threefold on average, which passed. Its 12 other rates are off twentyfold, and their changes between like cases by 106%, which missed. The worst are its only two of transition metals: Ti(NMe2)4 with NH3 is ten million times too slow, for no known reason, and Fe(CO)4 with H2, which changes spin, 20,000 times too fast. Its 20 activation energies are off by 7 kJ/mol (42%), which missed. In that order CCSD(T), which lacks that Ti case, is off by 6%, 16%, elevenfold, eightfold and 21%. Four more cases have no calculated rate. Nearly all the rates are of silanes and germanes, and none is of Mo, W, Ru, Rh or Ir, nor of an exchange between centres, a silylation, an addition to an oxo or a transfer of O.", "In 47 random cases with a rate, most of them small, a separate search from other random starts gave one over ten times higher in 1 (2%), by 300,000 times, and over ten times lower in 2.", "DFT refines only the potential's lowest saddle for a stage, unless that fails. "], "molecules": {"WO2Cl2": {"spin": "singlet", "reacting_bonds": ["W–Cl 2.25 Å, order 1.09"], "charges_e": ["W +0.78"], "dipole_D": 1.84, "symmetry_number": 2}, "H2O2": {"spin": "singlet", "reacting_bonds": ["H–O 0.97 Å, order 0.98"], "dipole_D": 1.85, "symmetry_number": 2}, "WO2(OOH)Cl": {"spin": "singlet", "reacting_bonds": ["W–O 1.93 Å, order 0.92; summed over that group's 2 donor atoms, 1.16"], "charges_e": ["W +0.80"], "dipole_D": 3.07, "symmetry_number": 1}, "HCl": {"spin": "singlet", "reacting_bonds": ["H–Cl 1.28 Å, order 0.99"], "dipole_D": 1.26, "symmetry_number": 1}}, "reaction_enthalpy_at_298_K_kJ_mol": {"ωB97M-V": 7.3, "PW6B95-D3(BJ)": 11.7, "PBE0-D3(BJ)": 14.3, "r²SCAN-D4": 2.1, "CCSD(T)": 5.3, "range": "12.2 kJ/mol, 150% of their mean size", "signs": "agree"}, "of_which_zero_point_kJ_mol": -8.9, "reaction_entropy_at_298_K_J_mol_K": -16.3, "ωB97M-V_reaction_free_energy_at_1_bar_kJ_mol": {"100 °C": 13.3, "200 °C": 14.8, "300 °C": 16.1, "400 °C": 17.3}, "paths": [{"whole_spin": "singlet", "tries": 216, "path": "The lowest found. A lower one may exist.", "stages": [{"saddle_between": "the reactants' complex and the products' complex, by descents in DFT", "imaginary_mode_cm-1": "708i", "enthalpy_over_the_free_reactants_at_298_K_kJ_mol": {"ωB97M-V": 35.9, "PW6B95-D3(BJ)": 40.2, "PBE0-D3(BJ)": 35.3, "r²SCAN-D4": 17.4, "CCSD(T)": 31.8, "range": "22.8 kJ/mol, 71% of their mean size", "signs": "agree"}, "of_which_zero_point_kJ_mol": -6.5, "entropy_at_298_K_J_mol_K": -172.7, "parting": ["W–Cl 2.67 Å, order 0.45", "H–O 1.29 Å, order 0.36"], "forming": ["W–O 2.09 Å, order 0.56; summed over that group's 2 donor atoms, 0.76", "H–Cl 1.48 Å, order 0.60"], "charge_on_the_first_reactants_atoms_e": -0.14, "structure_Å": "W 0.00 0.00 0.00; Cl -1.52 1.58 0.58; Cl -1.48 -0.38 -2.20; O 0.68 -0.41 1.50; O 1.24 0.76 -0.84; O -0.05 -1.98 -0.66; H -0.74 -1.55 -1.66; O -1.17 -2.09 0.25; H -0.75 -2.53 1.02"}], "lowest_complexes_found": [{"what": "the reactants' complex", "enthalpy_over_the_free_reactants_at_298_K_kJ_mol": {"ωB97M-V": -45.2, "PW6B95-D3(BJ)": -41.1, "PBE0-D3(BJ)": -41.1, "r²SCAN-D4": -46.0, "range": "4.9 kJ/mol, 11% of their mean size", "signs": "agree"}, "entropy_at_298_K_J_mol_K": -156.4, "parting": ["W–Cl 2.28 Å, order 1.02", "H–O 0.97 Å, order 0.95"], "forming": ["W–O 2.50 Å, order 0.20; summed over that group's 2 donor atoms, 0.23", "H–Cl 2.74 Å, order 0.00"], "charge_on_the_first_reactants_atoms_e": -0.1}]}], "rates": {"°C": [100, 200, 300, 400], "log10_rate_constant_cm3_per_molecule_and_s": {"ωB97M-V": [-20.3, -19.1, -18.3, -17.7], "PW6B95-D3(BJ)": [-20.9, -19.6, -18.7, -18.0], "PBE0-D3(BJ)": [-20.2, -19.1, -18.3, -17.7], "r²SCAN-D4": [-17.7, -17.1, -16.6, -16.3], "CCSD(T)": [-19.7, -18.7, -17.9, -17.4], "range": [3.2, 2.5, 2.1, 1.7]}, "ωB97M-V_log10_chance_per_collision": [-10.9, -9.8, -9.0, -8.4], "ωB97M-V_limited_at_300_°C_by": "a saddle", "ωB97M-V_tunnelling_factor_at_the_highest_saddle": [1.4, 1.2, 1.2, 1.1]}, "run_times": ["search over shapes, conformers and spins, with the learned potential OrbMol-v2, 4 runs (2 to 7 atoms): 10 to 24 s each on 4 vCPUs (AMD EPYC, Intel Xeon).", "ωB97X-D3(BJ) relaxations and vibrations, and single points in four functionals, in PySCF, 2 runs (5 to 7 atoms): 180 to 545 s each on 8 vCPUs (AMD EPYC).", "ωB97X-D3(BJ) relaxations and vibrations, and single points in four functionals, in PySCF, 2 runs (2 to 4 atoms): 8 to 23 s each on 4 vCPUs (AMD EPYC).", "search for a reaction's path, with the learned potential OrbMol-v2, 2 runs (9 atoms): 214 to 402 s each on 16 vCPUs (AMD EPYC).", "ωB97X-D3(BJ) saddle search and vibrations, and single points in four functionals, in PySCF (9 atoms): 1,682 s on 8 vCPUs (AMD EPYC).", "ωB97X-D3(BJ) relaxation of a complex, its vibrations, and single points in four functionals, in PySCF (9 atoms): 615 s on 8 vCPUs (AMD EPYC).", "CCSD(T) in a triple-zeta basis, and MP2 in that and a quadruple-zeta one, in PySCF (9 atoms): 1,120 s on 16 vCPUs (AMD EPYC).", "CCSD(T) in a triple-zeta basis, and MP2 in that and a quadruple-zeta one, in PySCF, 2 runs (5 to 7 atoms): 248 to 867 s each on 8 vCPUs (AMD EPYC).", "CCSD(T) in a triple-zeta basis, and MP2 in that and a quadruple-zeta one, in PySCF, 2 runs (2 to 4 atoms): 4 to 10 s each on 4 vCPUs (AMD EPYC)."]}